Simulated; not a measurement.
{"series": "Single impacts of Ar on β-Si₃N₄(0001) with 6.0 NH₂ and 6.0 NH per nm², after adding 2.7 HCl per nm², along the normal, aimed at point 1 of an evenly scattered sequence", "what_changes": "the impact's energy", "about": "These values are gathered from the members' own records, and the series may have further members that aren't given here. A pair of members is compared in the methods that have both. The methods disagree on it if two put it in opposite orders, each by more than any stated margin, and it's otherwise too close to tell if one is within that margin. Signs are counted likewise. A percentage is null where the mean size is within the margin. Agreement between methods doesn't show that they're right.", "quantities": [{"quantity": "the share of its energy that the projectile takes away, in %", "methods_and_checks": ["Each value is from one trajectory of a neutral atom into a slab at rest, by Born–Oppenheimer dynamics in VASP in the functional that is named. It hasn't been checked against measurements. The periodic cells are small, which can change what leaves and the damage. Such cells were tested against much larger ones with Ar, on a learned potential. Where either cell lost an atom off its top, both lost as many in about 70%. The counts of broken bonds differed by 28% of their mean. Bonds are judged by distance."], "members": [{"member": "25 eV", "note": "In r²SCAN: The Ar is reflected, and keeps 5.70 eV (22.8% of its energy). Nothing else leaves within 366 fs. No bond is left broken or new. Its own record lists a doubt.", "r²SCAN": 22.8}, {"member": "50 eV", "note": "In r²SCAN: The Ar is still trapped at the end, and once relaxed lies 2.8 Å beneath the host's top, 2.28 Å from the nearest H. Nothing leaves within 295 fs. Once relaxed, atoms of the slab that have moved by over 1 Å: 2 Si, 2 N and 5 H (the deepest began 2.9 Å beneath the host's top), of which 2 took a like atom's place (2 with no change of bonds, as when a group turns). The furthest move is 4.42 Å. Bonds between its remaining atoms that are broken: 3 Si–N and 2 N–H. New ones: 3 Si–N and 2 N–H (1.00 to 2.17 Å). Its own record lists a doubt.", "r²SCAN": 0.0}]}, {"quantity": "the projectile's greatest depth beneath the host's highest atom, in Å", "methods_and_checks": ["Each value is from one trajectory of a neutral atom into a slab at rest, by Born–Oppenheimer dynamics in VASP in the functional that is named. It hasn't been checked against measurements."], "members": [{"member": "25 eV", "note": "Its own record lists a doubt.", "r²SCAN": 1.3}, {"member": "50 eV", "note": "Its own record lists a doubt.", "r²SCAN": 2.66}]}, {"quantity": "the greatest kinetic energy of any of the slab's atoms, in eV", "methods_and_checks": ["Each value is from one trajectory of a neutral atom into a slab at rest, by Born–Oppenheimer dynamics in VASP in the functional that is named. It hasn't been checked against measurements."], "members": [{"member": "25 eV", "note": "Its own record lists a doubt.", "r²SCAN": 4.12}, {"member": "50 eV", "note": "Its own record lists a doubt.", "r²SCAN": 5.54}]}, {"quantity": "the potential energy at the step with the greatest force on the projectile, in eV", "methods_and_checks": ["Single points in VASP on structures from one r²SCAN trajectory for each member, counted from the slab at rest and the projectile far away. All the methods share those structures, and what an impact leaves is partly chance, so their agreement doesn't make a jump between members a trend. No such energy has been checked against a measurement."], "members": [{"member": "25 eV", "note": "Its own record lists a doubt.", "r²SCAN": 9.08, "r²SCAN+rVV10": 8.85, "PBEsol": 8.44, "RPBE": 9.95}, {"member": "50 eV", "note": "Its own record lists a doubt.", "r²SCAN": 12.55, "r²SCAN+rVV10": 12.3, "PBEsol": 11.6, "RPBE": 13.3}], "agreement": {"margin": 0.2, "all methods": {"on_each_member's_sign": {"agree": 2, "disagree": 0}, "on_each_pair's_order": {"agree": 1, "disagree": 0}}, "r²SCAN+rVV10 against r²SCAN": {"on_each_member's_sign": {"agree": 2, "disagree": 0}, "on_each_pair's_order": {"agree": 1, "disagree": 0}, "mean_difference": -0.24, "mean_absolute_difference_as_percent_of_the_mean_size": 2.2, "mean_absolute_difference_in_changes_between_members_as_percent_of_their_mean_size": 0.6}, "PBEsol against r²SCAN": {"on_each_member's_sign": {"agree": 2, "disagree": 0}, "on_each_pair's_order": {"agree": 1, "disagree": 0}, "mean_difference": -0.795, "mean_absolute_difference_as_percent_of_the_mean_size": 7.4, "mean_absolute_difference_in_changes_between_members_as_percent_of_their_mean_size": 8.9}, "RPBE against r²SCAN": {"on_each_member's_sign": {"agree": 2, "disagree": 0}, "on_each_pair's_order": {"agree": 1, "disagree": 0}, "mean_difference": 0.81, "mean_absolute_difference_as_percent_of_the_mean_size": 7.5, "mean_absolute_difference_in_changes_between_members_as_percent_of_their_mean_size": 3.5}}}]}